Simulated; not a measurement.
{"material": "Ccce AuSn₄(010) on Fm-3m NaI(100)", "family": "metals on semiconductors and insulators", "design": {"substrate": "NaI", "film": "AuSn4", "fit": 1}, "method": "One abrupt interface between two stoichiometric slabs in vacuum, at 0 K, with the film strained to the substrate. Indices are on the axes of each space group's standard setting. Each crystal was relaxed beforehand in r²SCAN+rVV10 in VASP. The learned potential PET-MAD ranked its faces and endings, and with D3 chose the arrangement, and but for magnetic metals and some other magnets set the film's thinning and inner displacements and each slab's far face, which DFT holds as they are. r²SCAN+rVV10 in our DFT code (PAW, 480 eV, dipole correction) relaxed up to 6 Å on each side of the interface, and the same atoms of each slab alone, for up to three pairs of endings. The values are those of the pair with the highest work of separation less the cost of its two cuts, which is the potential's less what the bare slabs gain in DFT. Band edges are those of the unstrained bulk crystals in HSE06, plus any spin–orbit shift from r²SCAN in VASP, lined up by the atoms' potentials in each slab's middle, and followed to the interface along any field there.", "check_against_measurements": {"summary": "The barriers were compared with published measurements on 249 pairs, whatever face was measured and with a pair's two barriers related by its measured gap, and were 0.45 eV off for electrons and 0.53 for holes (root mean square), with the largest misses on wide gaps. Their differences between two substrates under one metal beat predicting none, though for electrons only narrowly without the gaps of over 5 eV, but those between two metals on one substrate didn't: they were 0.44 eV off against 0.38, though 70% of those measured at 0.2 eV or more had the right sign. The works were compared with those of 62 pairs, mostly from liquid drops on ceramics or glass and then raised by 28% (the median by which the solid metals' calculated surface energies exceed their liquids' measured surface tensions), and were 0.76 J/m² too high on average, most of all on nitrides, SiC and diamond, and their differences were worse than predicting none (1.04 against 0.54 J/m²). The dipole is unchecked. Where two metals' barriers were calculated to differ by 0.65 eV or more, the measured difference was typically a third of that, so a ranking of metals is the calculation's, and may not hold in real contacts. The 25 electron barriers that were calculated at 0.6 eV or less, with 1.5 eV or more for holes, were 0.5 eV too low on average. About a fifth of the library was added after this comparison: most of its magnets, ordered alloys and semimetals, every crystal of over 24 atoms, and those with Pr, Nd or a noble gas. Eleven electron barriers with those metals, seven of them Cr's, were then 0.77 eV off, or 0.43 without Cr on BN, which was 2.2 eV too low. Three more were stopped unfinished.", "properties": {"electron barrier": {"bar": "missed, with an error in a change of substrate of 0.63 eV, against a bar of 0.40 and 1.31 for predicting no change", "least_change_taken_as_resolved": "0.65 eV"}, "hole barrier": {"bar": "missed, with an error in a change of substrate of 0.80 eV, against a bar of 0.40 and 1.71 for predicting no change", "least_change_taken_as_resolved": "0.8 eV"}}, "failed": {"a barrier's change between two metals on one substrate": "an error of 0.44 eV, against a bar of 0.40 and 0.38 for predicting no change", "work of separation": "an error in a change of 1.04 J/m², against a bar of 0.45 and 0.54 for predicting no change"}}, "known_limit": "Against measurements of liquid metals on crystals with a gap, this method's works of separation did worse than predicting no change. They are those of ideal, clean faces, and can be many times the measured ones, above all on diamond, SiC and nitrides. Our DFT code often warns that a k-mesh, which is shifted off Γ, lacks the crystal's symmetry. For 107 bulk crystals with that warning, the HSE06 gaps were within 0.1 eV of VASP's. Its effect on the slabs is untested.", "warnings": ["Nothing tests whether the two crystals would react, or whether this interface could be grown. Other faces, endings or oxygen contents can give very different values."], "substrate": {"formula": "NaI", "space_group": "Fm-3m", "lattice_lengths_A": [6.381, 6.381, 6.381], "face": "(100)", "cells_in_the_ending": 1, "outer_planes_before_relaxing": "NaI, NaI at 3.2 Å", "hse06_gap_eV": 4.47, "r2scan_rvv10_gap_without_spin_orbit_coupling_eV": 4.49, "spin_orbit_coupling_included": true, "bare_ionisation_energy_eV": 6.14, "bare_electron_affinity_eV": 1.67}, "film": {"formula": "AuSn4", "space_group": "Ccce", "lattice_lengths_A": [6.533, 11.803, 6.516], "face": "(010)", "cells_in_the_ending": 1, "outer_planes_before_relaxing": "Au, Sn₄ at 1.5 Å", "note": "The lattice lengths are the unstrained crystal's, and the bare levels the strained film's.", "bare_work_function_eV": 4.25}, "fit": "1 cell of AuSn₄(010) on 2 of NaI(100), with [100] along [001], in 40.7 Å² and 44 atoms; the film is strained by −2.1% and −2.3% in the plane and +2.5% along its normal", "values": {"electron_barrier_eV": 2.15, "hole_barrier_eV": 2.31, "work_of_separation_J_per_m2": 0.32, "shortest_distance_across_A": 3.05, "interface_dipole_eV": 0.43}, "standard_errors": {}, "definitions": {"electron_barrier_eV": "The substrate's conduction edge less the Fermi level.", "hole_barrier_eV": "The Fermi level less the substrate's valence edge.", "work_of_separation_J_per_m2": "The energy to part the interface into two relaxed slabs, with the film still strained.", "shortest_distance_across_A": "The shortest distance between an atom of the substrate and one of the film.", "interface_dipole_eV": "How far joining raises the film's levels against the substrate's, from where a common vacuum level puts them."}, "search": ["the learned potential PET-MAD, with D3's dispersion, relaxed 32 placings, and has a work of separation of 0.35 J/m² for this one", "NaI ends, before relaxing and in one cell of its face, in NaI, NaI at 3.2 Å", "AuSn₄ ends, before relaxing and in one cell of its face, in Au, Sn₄ at 1.5 Å"], "other_endings": [], "bonding": "shortest distance across 3.05 Å (Au–I, the film's atom first); contacts within 1.17 times their covalent radii and 0.7 Å of both atoms' shortest: Au–I 2.5 per nm² at 3.05 Å, Au–Na 2.5 per nm² at 3.53 Å", "structure": {"cell_A": [[4.512, 4.512, 0.0], [-4.512, 4.512, 0.0], [0.0, 0.0, 43.2]], "symbols": "Na I Na I Na I Na I Na I Na I Na I Na I Na I Na I Na I Na I Au Sn Sn Sn Sn Sn Sn Sn Sn Au Au Sn Sn Sn Sn Sn Sn Sn Sn Au", "substrate_atoms": 24, "positions_from_the_learned_potential_A": [[-2.25, 6.77, 7.19], [-4.51, 4.51, 7.02], [-4.5, 4.52, 10.23], [-2.25, 6.77, 10.29], [2.26, 2.26, 13.45], [0.0, 0.0, 13.45], [0.0, 0.0, 16.64], [2.26, 2.26, 16.64], [2.24, 2.27, 19.8], [-0.01, 0.01, 19.88], [0.05, 8.97, 23.07], [2.24, 2.28, 23.04], [-2.25, 2.26, 7.19], [0.01, 4.51, 7.02], [0.01, 4.52, 10.23], [-2.25, 2.26, 10.29], [-2.26, 2.26, 13.45], [0.0, 4.51, 13.45], [0.0, 4.51, 16.64], [-2.26, 2.26, 16.64], [-2.27, 2.28, 19.71], [-0.01, 4.53, 19.85], [-0.0, 4.54, 22.98], [-2.22, 2.24, 22.88], [1.68, 2.88, 36.18], [-0.84, 2.72, 35.54], [-0.32, 7.55, 35.56], [1.52, 5.42, 35.61], [-2.68, 4.85, 35.59], [0.19, 2.88, 32.75], [-1.32, 7.4, 32.76], [1.68, 5.87, 32.71], [-2.83, 4.4, 32.7], [-0.57, 0.62, 31.14], [-0.57, 5.14, 31.13], [1.68, 4.36, 29.56], [-2.84, 5.83, 29.48], [-1.34, 2.87, 29.53], [0.17, 7.39, 29.52], [1.7, 4.93, 26.71], [-2.83, 5.44, 26.55], [-0.37, 2.93, 26.77], [-0.77, 7.42, 26.73], [-2.83, 2.92, 25.73]], "relaxed_positions_A": [[-2.25, 6.77, 7.19], [-4.51, 4.51, 7.02], [-4.5, 4.52, 10.23], [-2.25, 6.77, 10.29], [2.26, 2.26, 13.45], [0.0, 0.0, 13.45], [0.0, 0.0, 16.64], [2.26, 2.26, 16.64], [2.24, 2.28, 19.85], [-0.01, 0.02, 19.85], [0.03, 9.0, 23.12], [2.23, 2.29, 23.04], [-2.25, 2.26, 7.19], [0.01, 4.51, 7.02], [0.01, 4.52, 10.23], [-2.25, 2.26, 10.29], [-2.26, 2.26, 13.45], [0.0, 4.51, 13.45], [0.0, 4.51, 16.64], [-2.26, 2.26, 16.64], [-2.27, 2.28, 19.75], [-0.01, 4.53, 19.83], [-0.03, 4.54, 23.03], [-2.24, 2.24, 22.89], [1.7, 2.86, 36.15], [-0.82, 2.71, 35.5], [-0.3, 7.54, 35.52], [1.54, 5.41, 35.57], [-2.66, 4.84, 35.56], [0.2, 2.87, 32.72], [-1.3, 7.38, 32.73], [1.7, 5.86, 32.68], [-2.81, 4.39, 32.67], [-0.56, 0.61, 31.1], [-0.56, 5.12, 31.1], [1.7, 4.36, 29.59], [-2.82, 5.86, 29.57], [-1.33, 2.86, 29.55], [0.2, 7.38, 29.53], [1.71, 4.92, 26.75], [-2.82, 5.41, 26.68], [-0.34, 2.91, 26.79], [-0.78, 7.41, 26.75], [-2.82, 2.92, 25.81]], "largest_force_eV_per_A": 0.014}, "run_times": ["structure search with the learned potential PET-MAD and D3 (44 atoms): 126 s on 16 vCPUs (AMD EPYC).", "r²SCAN+rVV10 potentials and edges of a bulk crystal in our DFT code (2 atoms): 7 s on 16 vCPUs (Intel Xeon).", "HSE06 band edges of a bulk crystal in our DFT code (2 atoms): 5 s on 16 vCPUs (AMD EPYC).", "r²SCAN+rVV10 relaxation of a slab in our DFT code, 3 runs (20 to 44 atoms): 18 to 166 s each on 16 vCPUs (AMD EPYC, Intel Xeon).", "r²SCAN+rVV10 single point of a slab in our DFT code, 3 runs (20 to 44 atoms): 24 to 70 s each on 16 vCPUs (AMD EPYC)."]}